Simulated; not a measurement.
{"material": "F-43m YPtSb(100) on P4₁2₁2 TeO₂(101)", "family": "junctions of semiconductors and insulators", "design": {"substrate": "TeO2", "film": "YPtSb", "fit": 1}, "method": "One abrupt interface between two stoichiometric slabs in vacuum, at 0 K, with the film strained to the substrate. Indices are on the axes of each space group's standard setting. Each crystal was relaxed beforehand in r²SCAN+rVV10 in VASP. The learned potential PET-MAD ranked its faces and endings, and with D3 chose the arrangement, and but for magnetic metals and some other magnets set the film's thinning and inner displacements and each slab's far face, which DFT holds as they are. r²SCAN+rVV10 in our DFT code (PAW, 480 eV, dipole correction) relaxed up to 6 Å on each side of the interface, and the same atoms of each slab alone, for up to three pairs of endings. The values are those of the pair with the highest work of separation less the cost of its two cuts, which is the potential's less what the bare slabs gain in DFT. Band edges are those of the unstrained bulk crystals in HSE06, plus any spin–orbit shift from r²SCAN in VASP, lined up by the atoms' potentials in each slab's middle, and followed to the interface along any field there.", "check_against_measurements": {"summary": "The valence offsets were compared with published measurements on 103 pairs, whatever face was measured, and the conduction offsets on 40, many of them derived from measured gaps. They were 0.91 and 0.93 eV off (root mean square). Half of the valence offsets were within 0.38 eV, but 19 missed by over 1 eV, and the worst by 3.9 eV. Sorted afterwards, those with a face that is said to be made neutral by a partly filled plane, or with a warning of a field, did no better than predicting no change, and those with a gap of over 6 eV were about 1.2 eV off. The work and the dipole are unchecked. About a fifth of the library was added after this comparison: most of its magnets, ordered alloys and semimetals, every crystal of over 24 atoms, and those with Pr, Nd or a noble gas.", "properties": {"valence offset": {"bar": "missed, with a mean error in a change of 0.92 eV, against a bar of 0.35 and 1.76 for predicting no change", "least_change_taken_as_resolved": "0.95 eV"}, "conduction offset": {"bar": "missed, with a mean error in a change of 0.70 eV, against a bar of 0.35 and 1.42 for predicting no change", "least_change_taken_as_resolved": "0.95 eV"}}}, "warnings": ["YPtSb's bare levels, and so the dipole, are those of its partly filled plane, and may be far from a real surface's.", "Nothing tests whether the two crystals would react, or whether this interface could be grown. Other faces, endings or oxygen contents can give very different values."], "caution": "Some of these results are doubtful; see the notes after them.", "substrate": {"formula": "TeO2", "space_group": "P4_12_12", "lattice_lengths_A": [4.776, 4.776, 7.6], "face": "(101)", "cells_in_the_ending": 1, "outer_planes_before_relaxing": "TeO₂, TeO at 0.9 Å, O at 1.2 Å, TeO at 1.7 Å", "hse06_gap_eV": 4.13, "r2scan_rvv10_gap_without_spin_orbit_coupling_eV": 3.46, "spin_orbit_coupling_included": true, "bare_ionisation_energy_eV": 7.07, "bare_electron_affinity_eV": 2.94}, "film": {"formula": "YPtSb", "space_group": "F-43m", "lattice_lengths_A": [6.566, 6.566, 6.566], "face": "(100)", "cells_in_the_ending": 2, "outer_planes_before_relaxing": "Pt, Y₂Sb₂ at 1.6 Å", "note": "The lattice lengths are the unstrained crystal's, and the bare levels the strained film's.", "hse06_gap_eV": 0.64, "r2scan_rvv10_gap_without_spin_orbit_coupling_eV": 0.53, "spin_orbit_coupling_included": true, "bare_ionisation_energy_eV": 3.9, "bare_electron_affinity_eV": 3.25}, "fit": "4 cells of YPtSb(100) on 2 of TeO₂(101), with [01-1] along [10-1], in 85.7 Å² and 204 atoms; the film is strained by +2.9% and −3.3% in the plane and +0.6% along its normal", "values": {"valence_offset_eV": 2.97, "conduction_offset_eV": -0.51, "work_of_separation_J_per_m2": 1.2, "shortest_distance_across_A": 2.1, "interface_dipole_eV": -0.2, "alignment": "straddling (type I), with the lower conduction edge in YPtSb and the higher valence edge in YPtSb"}, "standard_errors": {}, "definitions": {"valence_offset_eV": "The film's valence edge less the substrate's.", "conduction_offset_eV": "The film's conduction edge less the substrate's.", "work_of_separation_J_per_m2": "The energy to part the interface into two relaxed slabs, with the film still strained.", "shortest_distance_across_A": "The shortest distance between an atom of the substrate and one of the film.", "interface_dipole_eV": "How far joining raises the film's levels against the substrate's, from where a common vacuum level puts them."}, "search": ["the learned potential PET-MAD, with D3's dispersion, relaxed 32 placings, and has a work of separation of 1.23 J/m² for this one", "TeO₂ ends, before relaxing and in one cell of its face, in TeO₂, TeO at 0.9 Å, O at 1.2 Å, TeO at 1.7 Å", "YPtSb(100) is made neutral by a partly filled outer plane, and ends, before relaxing and in 2 cells of its face, in Pt, Y₂Sb₂ at 1.6 Å"], "other_endings": [], "bonding": "shortest distance across 2.10 Å (Y–O, the film's atom first); contacts within 1.17 times their covalent radii and 0.7 Å of both atoms' shortest: Y–O 5.8 per nm² at 2.10–2.45 Å, Pt–O 1.2 per nm² at 2.21 Å, Pt–Te 1.2 per nm² at 2.73 Å, Sb–Te 1.2 per nm² at 2.97 Å", "structure": {"cell_A": [[0.0, 8.976, 0.0], [-9.552, 0.0, 0.0], [0.0, 0.0, 56.0]], "symbols": "Te O O O Te O O Te O O O Te Te O O O Te O O Te O O O Te Te O O O Te O O Te O O O Te Te O O O Te O O Te O O O Te Te O O O Te O O Te O O O Te Te O O O Te O O Te O O O Te Te O O O Te O O Te O O O Te Te O O O Te O O Te O O O Te Te O O O Te O O Te O O O Te Te O O O Te O O Te O O O Te Pt Y Sb Y Sb Pt Pt Y Sb Y Sb Pt Pt Y Sb Y Sb Pt Pt Y Sb Y Sb Pt Pt Y Sb Y Sb Pt Pt Y Sb Y Sb Pt Pt Y Sb Y Sb Pt Pt Y Sb Y Sb Pt Pt Y Sb Y Sb Pt Pt Y Sb Y Sb Pt Pt Y Sb Y Sb Pt Pt Y Sb Y Sb Pt Pt Y Sb Y Sb Pt Pt Y Sb Y Sb Pt", "substrate_atoms": 120, "positions_from_the_learned_potential_A": [[-0.04, 7.47, 6.82], [-4.05, 5.41, 6.96], [-0.91, 0.23, 6.72], [-0.75, 2.97, 7.22], [-2.1, 1.7, 7.55], [-1.4, 6.71, 7.9], [-3.74, 8.15, 8.3], [-4.61, 4.39, 8.44], [-3.21, 3.12, 8.7], [-3.16, 5.57, 9.59], [-1.66, 1.05, 9.28], [-2.5, 7.32, 9.58], [-0.09, 1.4, 10.73], [-4.12, 7.74, 10.89], [-0.65, 3.18, 10.94], [-1.15, 5.8, 11.45], [-2.28, 4.29, 11.75], [-1.23, 0.51, 11.95], [-3.62, 1.86, 12.37], [-4.67, 7.05, 12.57], [-3.54, 5.57, 12.86], [-3.04, 8.14, 13.38], [-1.73, 3.69, 13.45], [-2.5, 0.96, 13.59], [-0.11, 3.95, 14.78], [-4.12, 1.22, 14.92], [-0.66, 5.74, 14.98], [-1.16, 8.32, 15.5], [-2.28, 6.83, 15.79], [-1.23, 3.05, 16.0], [-3.62, 4.4, 16.42], [-4.67, 0.62, 16.62], [-3.54, 8.11, 16.91], [-3.04, 1.71, 17.43], [-1.73, 6.23, 17.49], [-2.5, 3.5, 17.63], [-0.11, 6.49, 18.82], [-4.12, 3.76, 18.96], [-0.66, 8.29, 19.03], [-1.16, 1.88, 19.55], [-2.28, 0.4, 19.84], [-1.23, 5.59, 20.04], [-3.62, 6.94, 20.46], [-4.66, 3.19, 20.68], [-3.5, 1.74, 20.98], [-3.08, 4.36, 21.59], [-1.7, 8.75, 21.54], [-2.39, 6.13, 21.67], [-9.54, 0.32, 22.89], [-3.66, 6.64, 23.3], [-0.87, 1.98, 22.93], [-1.05, 4.46, 23.66], [-2.42, 3.08, 23.91], [-0.91, 8.52, 24.5], [-3.58, 0.56, 24.32], [-4.8, 5.89, 24.65], [-3.38, 4.48, 25.08], [-2.87, 7.28, 26.14], [-1.81, 2.39, 25.58], [-2.36, 0.08, 25.7], [-4.82, 7.47, 6.82], [-8.83, 5.41, 6.96], [-5.68, 0.23, 6.72], [-5.52, 2.97, 7.22], [-6.88, 1.7, 7.55], [-6.18, 6.71, 7.9], [-8.52, 8.15, 8.3], [-9.38, 4.39, 8.44], [-7.99, 3.12, 8.7], [-7.93, 5.57, 9.59], [-6.44, 1.05, 9.28], [-7.28, 7.32, 9.58], [-4.87, 1.4, 10.73], [-8.89, 7.74, 10.89], [-5.42, 3.18, 10.94], [-5.92, 5.8, 11.45], [-7.05, 4.29, 11.75], [-6.01, 0.51, 11.95], [-8.4, 1.86, 12.37], [-9.44, 7.05, 12.57], [-8.32, 5.57, 12.86], [-7.82, 8.14, 13.38], [-6.51, 3.69, 13.45], [-7.27, 0.96, 13.59], [-4.88, 3.95, 14.78], [-8.9, 1.22, 14.92], [-5.43, 5.74, 14.98], [-5.93, 8.32, 15.5], [-7.05, 6.83, 15.79], [-6.01, 3.05, 16.0], [-8.4, 4.4, 16.42], [-9.44, 0.62, 16.62], [-8.32, 8.11, 16.91], [-7.82, 1.71, 17.43], [-6.51, 6.23, 17.49], [-7.27, 3.5, 17.63], [-4.88, 6.49, 18.82], [-8.9, 3.76, 18.96], [-5.43, 8.29, 19.03], [-5.93, 1.88, 19.55], [-7.05, 0.4, 19.84], [-6.01, 5.59, 20.04], [-8.4, 6.94, 20.46], [-9.5, 3.2, 20.67], [-8.39, 1.67, 21.08], [-7.86, 4.26, 21.46], [-6.56, 8.74, 21.54], [-7.28, 6.04, 21.71], [-4.82, 8.87, 22.77], [-8.7, 6.28, 23.32], [-5.49, 1.74, 23.0], [-5.72, 4.71, 23.52], [-7.01, 2.7, 23.79], [-5.88, 7.87, 23.95], [-8.14, 1.11, 24.1], [-9.54, 5.58, 24.9], [-8.34, 4.18, 25.35], [-7.5, 7.07, 26.43], [-6.27, 2.52, 25.52], [-6.84, 8.93, 26.3], [-5.13, 2.39, 49.28], [-7.59, 2.39, 48.16], [-5.13, 4.74, 48.15], [-2.66, 2.39, 48.16], [-5.13, 0.04, 48.15], [-2.74, 0.15, 46.48], [-2.74, 4.64, 46.48], [-0.35, 4.63, 44.88], [-2.74, 2.39, 44.82], [-5.13, 4.63, 44.88], [-7.52, 2.39, 44.82], [-5.13, 2.39, 43.2], [-0.36, 2.39, 43.2], [-7.52, 2.39, 41.6], [-5.13, 4.63, 41.54], [-2.75, 2.39, 41.6], [-5.13, 0.14, 41.54], [-2.75, 0.15, 39.9], [-2.75, 4.63, 39.9], [-5.13, 0.14, 38.3], [-2.75, 2.39, 38.24], [-5.13, 4.63, 38.3], [-7.52, 2.39, 38.24], [-5.13, 2.39, 36.6], [-0.36, 2.39, 36.6], [-7.52, 2.39, 35.0], [-5.13, 4.63, 34.94], [-2.75, 2.39, 35.0], [-0.36, 4.63, 34.94], [-2.75, 0.15, 33.3], [-2.75, 4.63, 33.3], [-5.14, 0.17, 31.73], [-2.76, 2.38, 31.55], [-0.35, 0.17, 31.76], [-7.5, 2.37, 31.51], [-5.17, 2.38, 29.86], [-0.31, 2.37, 29.93], [-7.42, 3.26, 27.17], [-4.99, 4.69, 28.41], [-2.57, 2.36, 28.01], [-4.86, 0.14, 28.46], [-2.12, 4.72, 26.82], [-0.35, 6.88, 49.28], [-2.82, 6.88, 48.16], [-0.35, 0.25, 48.15], [-7.44, 6.88, 48.16], [-0.35, 4.53, 48.15], [-7.52, 4.64, 46.48], [-7.52, 0.15, 46.48], [-5.13, 0.14, 44.88], [-7.52, 6.88, 44.82], [-0.35, 0.15, 44.88], [-2.74, 6.88, 44.82], [-0.36, 6.88, 43.2], [-5.13, 6.88, 43.2], [-2.75, 6.88, 41.6], [-0.36, 0.14, 41.54], [-7.52, 6.88, 41.6], [-0.36, 4.63, 41.54], [-7.52, 4.63, 39.9], [-7.52, 0.15, 39.9], [-0.36, 4.63, 38.3], [-7.52, 6.88, 38.24], [-0.36, 0.14, 38.3], [-2.75, 6.88, 38.24], [-0.36, 6.88, 36.6], [-5.13, 6.88, 36.6], [-2.75, 6.88, 35.0], [-0.36, 0.14, 34.94], [-7.52, 6.88, 35.0], [-5.13, 0.14, 34.94], [-7.52, 4.63, 33.3], [-7.52, 0.15, 33.3], [-0.36, 4.59, 31.75], [-7.51, 6.87, 31.7], [-5.13, 4.6, 31.69], [-2.74, 6.88, 31.67], [-0.39, 6.87, 30.14], [-5.04, 6.91, 30.05], [-2.68, 6.86, 28.33], [-0.39, 0.08, 28.53], [-7.49, 6.78, 28.5], [-0.25, 4.69, 28.56], [-7.44, 0.93, 28.73]], "relaxed_positions_A": [[-0.04, 7.47, 6.82], [-4.05, 5.41, 6.96], [-0.91, 0.23, 6.72], [-0.75, 2.97, 7.22], [-2.1, 1.7, 7.55], [-1.4, 6.71, 7.9], [-3.74, 8.15, 8.3], [-4.61, 4.39, 8.44], [-3.21, 3.12, 8.7], [-3.16, 5.57, 9.59], [-1.66, 1.05, 9.28], [-2.5, 7.32, 9.58], [-0.09, 1.4, 10.73], [-4.12, 7.74, 10.89], [-0.65, 3.18, 10.94], [-1.15, 5.8, 11.45], [-2.28, 4.29, 11.75], [-1.23, 0.51, 11.95], [-3.62, 1.86, 12.37], [-4.67, 7.05, 12.57], [-3.54, 5.57, 12.86], [-3.04, 8.14, 13.38], [-1.73, 3.69, 13.45], [-2.5, 0.96, 13.59], [-0.11, 3.95, 14.78], [-4.12, 1.22, 14.92], [-0.66, 5.74, 14.98], [-1.16, 8.32, 15.5], [-2.28, 6.83, 15.79], [-1.23, 3.05, 16.0], [-3.62, 4.4, 16.42], [-4.67, 0.62, 16.62], [-3.54, 8.11, 16.91], [-3.04, 1.71, 17.43], [-1.73, 6.23, 17.49], [-2.5, 3.5, 17.63], [-0.11, 6.49, 18.82], [-4.12, 3.76, 18.96], [-0.66, 8.29, 19.03], [-1.16, 1.88, 19.55], [-2.28, 0.4, 19.84], [-1.23, 5.59, 20.04], [-3.62, 6.94, 20.46], [-4.66, 3.19, 20.67], [-3.52, 1.72, 20.97], [-3.08, 4.34, 21.57], [-1.71, 8.74, 21.52], [-2.42, 6.11, 21.66], [-9.53, 0.29, 22.85], [-3.76, 6.58, 23.23], [-0.9, 1.92, 22.97], [-1.08, 4.41, 23.68], [-2.43, 3.03, 23.94], [-0.96, 8.37, 24.31], [-3.62, 0.49, 24.36], [-4.81, 5.84, 24.63], [-3.41, 4.49, 25.04], [-2.88, 7.21, 26.09], [-1.91, 2.4, 25.63], [-2.3, -0.03, 25.61], [-4.82, 7.47, 6.82], [-8.83, 5.41, 6.96], [-5.68, 0.23, 6.72], [-5.52, 2.97, 7.22], [-6.88, 1.7, 7.55], [-6.18, 6.71, 7.9], [-8.52, 8.15, 8.3], [-9.38, 4.39, 8.44], [-7.99, 3.12, 8.7], [-7.93, 5.57, 9.59], [-6.44, 1.05, 9.28], [-7.28, 7.32, 9.58], [-4.87, 1.4, 10.73], [-8.89, 7.74, 10.89], [-5.42, 3.18, 10.94], [-5.92, 5.8, 11.45], [-7.05, 4.29, 11.75], [-6.01, 0.51, 11.95], [-8.4, 1.86, 12.37], [-9.44, 7.05, 12.57], [-8.32, 5.57, 12.86], [-7.82, 8.14, 13.38], [-6.51, 3.69, 13.45], [-7.27, 0.96, 13.59], [-4.88, 3.95, 14.78], [-8.9, 1.22, 14.92], [-5.43, 5.74, 14.98], [-5.93, 8.32, 15.5], [-7.05, 6.83, 15.79], [-6.01, 3.05, 16.0], [-8.4, 4.4, 16.42], [-9.44, 0.62, 16.62], [-8.32, 8.11, 16.91], [-7.82, 1.71, 17.43], [-6.51, 6.23, 17.49], [-7.27, 3.5, 17.63], [-4.88, 6.49, 18.82], [-8.9, 3.76, 18.96], [-5.43, 8.29, 19.03], [-5.93, 1.88, 19.55], [-7.05, 0.4, 19.84], [-6.01, 5.59, 20.04], [-8.4, 6.94, 20.46], [-9.48, 3.2, 20.67], [-8.39, 1.67, 21.06], [-7.84, 4.24, 21.42], [-6.56, 8.75, 21.54], [-7.32, 6.02, 21.74], [-4.87, 8.87, 22.79], [-8.72, 6.16, 23.26], [-5.52, 1.73, 23.04], [-5.78, 4.66, 23.55], [-7.04, 2.68, 23.81], [-5.93, 7.88, 23.96], [-8.17, 1.08, 24.09], [-9.56, 5.51, 24.91], [-8.39, 4.1, 25.37], [-7.42, 7.04, 26.42], [-6.29, 2.51, 25.53], [-6.74, 8.88, 26.29], [-5.01, 2.43, 49.3], [-7.48, 2.44, 48.18], [-5.01, 4.79, 48.17], [-2.55, 2.44, 48.17], [-5.02, 0.08, 48.16], [-2.63, 0.19, 46.49], [-2.63, 4.68, 46.49], [-0.24, 4.68, 44.89], [-2.63, 2.44, 44.83], [-5.01, 4.68, 44.89], [-7.4, 2.44, 44.83], [-5.02, 2.43, 43.21], [-0.24, 2.43, 43.21], [-7.41, 2.43, 41.61], [-5.02, 4.68, 41.55], [-2.63, 2.43, 41.61], [-5.02, 0.19, 41.55], [-2.63, 0.19, 39.91], [-2.63, 4.68, 39.91], [-5.02, 0.19, 38.31], [-2.63, 2.43, 38.25], [-5.02, 4.68, 38.31], [-7.41, 2.43, 38.25], [-5.02, 2.43, 36.61], [-0.24, 2.43, 36.61], [-7.41, 2.43, 35.01], [-5.02, 4.68, 34.95], [-2.63, 2.43, 35.01], [-0.24, 4.68, 34.95], [-2.63, 0.19, 33.31], [-2.63, 4.68, 33.31], [-5.04, 0.21, 31.74], [-2.64, 2.42, 31.55], [-0.23, 0.22, 31.75], [-7.39, 2.42, 31.53], [-5.0, 2.41, 29.94], [-0.28, 2.42, 29.96], [-7.4, 3.21, 27.21], [-4.9, 4.68, 28.39], [-2.5, 2.42, 28.0], [-4.77, 0.18, 28.49], [-2.12, 4.79, 26.82], [-0.24, 6.92, 49.3], [-2.7, 6.93, 48.18], [-0.24, 0.3, 48.17], [-7.32, 6.92, 48.17], [-0.24, 4.57, 48.16], [-7.4, 4.68, 46.49], [-7.4, 0.19, 46.49], [-5.01, 0.19, 44.89], [-7.4, 6.92, 44.83], [-0.24, 0.19, 44.89], [-2.63, 6.92, 44.83], [-0.24, 6.92, 43.21], [-5.02, 6.92, 43.21], [-2.63, 6.92, 41.61], [-0.24, 0.19, 41.55], [-7.41, 6.92, 41.61], [-0.24, 4.68, 41.55], [-7.41, 4.68, 39.91], [-7.41, 0.19, 39.91], [-0.24, 4.68, 38.31], [-7.41, 6.92, 38.25], [-0.24, 0.19, 38.31], [-2.63, 6.92, 38.25], [-0.24, 6.92, 36.61], [-5.02, 6.92, 36.61], [-2.63, 6.92, 35.01], [-0.24, 0.19, 34.95], [-7.41, 6.92, 35.01], [-5.02, 0.19, 34.95], [-7.41, 4.68, 33.31], [-7.41, 0.19, 33.31], [-0.25, 4.63, 31.75], [-7.4, 6.92, 31.7], [-5.02, 4.65, 31.7], [-2.62, 6.93, 31.68], [-0.25, 6.92, 30.14], [-4.95, 6.94, 30.08], [-2.6, 6.92, 28.34], [-0.29, 0.15, 28.52], [-7.38, 6.69, 28.5], [-0.2, 4.72, 28.55], [-7.34, 0.89, 28.77]], "largest_force_eV_per_A": 0.099}, "notes_on_the_results": {"known_limit": "The crystals have begun to react or mix, which the values include, where atoms have lost at least half of their shortest bonds to their own crystal and are bonded to the other: 3 O of TeO₂ (from Te to Y), 1 Te of TeO₂ (from O to Pt) and 1 Y of YPtSb (from Pt to O). Our DFT code often warns that a k-mesh, which is shifted off Γ, lacks the crystal's symmetry. For 107 bulk crystals with that warning, the HSE06 gaps were within 0.1 eV of VASP's. Its effect on the slabs is untested.", "warnings": ["The slab of YPtSb carries a field, by which its levels are put 0.14 eV higher at the interface than in its middle. The values are less sure for that.", "The joined cell has rearranged, moving an atom of Pt in YPtSb by 2.2 Å, and another search could end elsewhere."]}, "run_times": ["structure search with the learned potential PET-MAD and D3 (204 atoms): 680 s on 16 vCPUs (AMD EPYC).", "r²SCAN+rVV10 potentials and edges of a bulk crystal in our DFT code, 2 runs (3 to 12 atoms): 5 to 6 s each on 16 vCPUs (AMD EPYC).", "HSE06 band edges of a bulk crystal in our DFT code, 2 runs (3 to 12 atoms): 9 to 10 s each on 16 vCPUs (AMD EPYC).", "r²SCAN+rVV10 relaxation of a slab in our DFT code, 3 runs (84 to 204 atoms): 91 to 1,553 s each on 16 vCPUs (AMD EPYC, Intel Xeon).", "r²SCAN+rVV10 single point of a slab in our DFT code, 3 runs (84 to 204 atoms): 51 to 578 s each on 16 vCPUs (AMD EPYC)."]}